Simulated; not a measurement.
{"formula": "BaZnP2", "space_group": "I4/mmm", "property": "plasma frequency and Fermi velocity", "method": {"name": "r²SCAN", "program": "The DFT code and BoltzTraP2 26.3.1", "known_error": "In our tests on 28 metals, its plasma frequencies missed the measured ones by 13% in the median and were mostly too high, most of all in the magnets Fe and FeSn, at 1.7 and 2.6 times the measured."}, "notes": ["BoltzTraP2 interpolated the bands from 15031 irreducible k-points. The sums over the Fermi surface are at 300 K, without spin–orbit coupling. The plasma frequency is Drude's, unscreened. All electrons are taken to have one mean free path λ, which isn't calculated. Correlations that make electrons heavier are left out."], "caution": "Some of these results are doubtful; see the notes after them.", "structure": {"cell": {"a": 3.963, "c": 23.203}, "sites": [["Ba", "4e", 0, 0, 0.1113], ["Zn", "4d", 0, 0.5, 0.25], ["P", "4c", 0, 0.5, 0], ["P", "4e", 0, 0, 0.3124]], "relaxed_in": "r²SCAN", "starting_structure": "a guess, made by putting other elements into another crystal's structure, and relaxing or resizing it with learned potentials"}, "values": {"plasma_frequency_eV": 3.59, "rms_fermi_velocity_1e5_m_per_s": 9.21, "resistivity_times_mean_free_path_1e-16_ohm_m2": 45.0, "lowest_plasma_frequency_eV": 0.2, "highest_plasma_frequency_eV": 4.4, "resistivity_times_mean_free_path_along_best_axis_1e-16_ohm_m2": 30.3, "resistivity_times_mean_free_path_along_worst_axis_1e-16_ohm_m2": null}, "ground_state": {"method": "r²SCAN", "program": "dft", "energy_above_hull_meV_per_atom": 165, "magnetic_order": "none"}, "notes_on_the_results": {"notes": ["The plasma frequency is 4.40 eV in the ab plane and 0.20 along c, with a root mean square of 3.59. On their own k-mesh, these sums have 0.13 states per eV and atom at the Fermi level.", "The resistivity times λ is 30.3 × 10⁻¹⁶ Ω m² in the ab plane and 1700 along c, with a harmonic mean of 45.0. A product of over 999 isn't given as a value, since it is only rough, and the k-mesh's noise can make it far too low.", "These figures aren't quite converged: between the two densest k-meshes that were used, the lowest, the middle and the highest plasma frequency differ by 0.04, 0.26 and 0.26 eV, and their root mean square by 6%."]}, "run_times": {"this_property": ["r²SCAN single point with band energies, 2 runs (8 atoms, 256 k-points): 14 s (bands at 51 k-points) and 20 s (bands at 119 k-points) on 4 vCPUs (AMD EPYC).", "r²SCAN single point with band energies, 17 runs (8 atoms, 256 k-points): from 8 s (bands at 320 k-points) to 37 s (bands at 2,505 k-points) on 16 vCPUs (AMD EPYC), summing to 6.1 min.", "BoltzTraP2, band interpolation and Boltzmann transport, 5 runs (8 atoms, 4 bands): from 4 s (51 irreducible k-points) to 21 s (1,872 irreducible k-points) on 4 vCPUs (AMD EPYC), summing to 50 s.", "BoltzTraP2, band interpolation and Boltzmann transport, 2 runs (8 atoms, 4 bands): 1.9 min (5,225 irreducible k-points) and 20 min (15,031 irreducible k-points) on 32 vCPUs.", "Together these used 14 vCPU-hours."]}}